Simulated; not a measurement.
{"formula": "Ra2SrPoO6", "space_group": "R-3", "property": "effective masses", "method": {"name": "r²SCAN without spin–orbit coupling or phonons, as the bare bands' conductivity masses, averaged over each edge's carriers at 300 K", "program": "The DFT code and BoltzTraP2 26.3.1"}, "notes": ["A carrier's mass is the harmonic mean over directions.", "The distance to the next band is the least at one k-point, among the states within 0.1 eV of the edge.", "Spin–orbit coupling on its heavy atoms can change the masses markedly.", "Coordinates of k are in the reciprocal axes of the conventional cell.", "The remaining notes are on the crystal's structure and ground state.", "Nearly all the compounds of Po and Ra from which the hull is built are copies of like elements' compounds, so a missing competing phase is likelier than usual."], "caution": "Some of these results are doubtful; see the notes after them.", "values": {"electron_mass_mₑ": 0.51, "electron_masses_by_direction_mₑ": {"in the ab plane": 0.51, "along c": 0.5}, "electron_density_of_states_mass_mₑ": 0.49, "effective_density_of_conduction_states_at_300_K_per_cm3": 8.6e+18, "conduction_bottom_at": "Γ", "distance_to_the_next_conduction_band_eV": 3.54, "hole_mass_mₑ": 4.1, "hole_masses_by_direction_mₑ": {"in the ab plane": 4.3, "along c": 3.8}, "hole_density_of_states_mass_mₑ": 10, "effective_density_of_valence_states_at_300_K_per_cm3": 8.5e+20, "valence_top_at": "zone-boundary point k = (0, 0.5, 1)", "distance_to_the_next_valence_band_eV": 0.0}, "structure": {"cell": {"a": 6.293, "c": 15.25}, "sites": [["Ra", "6c", 0, 0, 0.2509], ["Sr", "3a", 0, 0, 0], ["Po", "3b", 0, 0, 0.5], ["O", "18f", 0.03, 0.4736, 0.244]], "relaxed_in": "r²SCAN", "starting_structure": "a guess, made by putting other elements into another crystal's structure, with its cell estimated from like compounds, by learned potentials and a fit to DFT's volumes"}, "ground_state": {"method": "r²SCAN", "program": "dft", "energy_above_hull_meV_per_atom": 0, "magnetic_order": "none"}, "notes_on_the_results": {"notes": ["The remaining notes are on the crystal's structure and ground state.", "Spin–orbit coupling narrows the gap in r²SCAN little, if at all. In our tests on such compounds of Pb, Bi or Po, that gap was typically 20 to 30% narrower than HSE06's, which may itself be too wide."], "on_the_method": {"known_error": "We have no test on bands as narrow as its holes', whose masses depend strongly on the functional, and whose real carriers often hop as small polarons, while in our tests the electrons' masses of 12 semiconductors were 8% off HSE06's."}}, "run_times": {"this_property": ["r²SCAN single point with band energies, 2 runs (10 atoms, 4×4×4 k-mesh): 8 s (bands at 14 k-points) and 16 s (bands at 60 k-points) on 4 vCPUs (Intel Xeon).", "r²SCAN single point with band energies, 4 runs (10 atoms, 4×4×4 k-mesh): from 18 s (bands at 273 k-points) to 32 s (bands at 320 k-points) on 16 vCPUs (Intel Xeon), summing to 1.7 min.", "BoltzTraP2, band interpolation and Boltzmann transport (10 atoms, 5 bands, 613 irreducible k-points): 29 s on 4 vCPUs (Intel Xeon).", "Together these used 31 vCPU-minutes."]}}